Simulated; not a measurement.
{"series": "Slip in L1₂ Ni3Ga", "what_changes": "the fault or slip", "about": "These values are gathered from the members' own records, and the series may have further members that aren't given here. A pair of members is compared in the methods that have both. The methods disagree on it if two put it in opposite orders, each by more than any stated margin, and it's otherwise too close to tell if one is within that margin. Signs are counted likewise. A percentage is null where the mean size is within the margin. Agreement between methods doesn't show that they're right.", "quantities": [{"quantity": "the highest energy on the straight path, in mJ/m²", "methods_and_checks": ["r²SCAN relaxed a member in the DFT code, with plane waves and PAW, and any other functional is a single point on that structure, scaled to its own volume but for HSE06 and TASK. The energy of slip hasn't been checked against measurements."], "members": [{"member": "slip by 1/2[1 -1 0] on (1 1 1)", "r2SCAN": 790.0, "PBEsol": 774.0, "RPBE": 649.0, "LDA": 796.0}, {"member": "slip by 1/2[1 1 0] on (0 0 1)", "r2SCAN": 1118.0, "PBEsol": 1120.0, "RPBE": 917.0, "LDA": 1149.0}, {"member": "slip by 1/6[1 1 -2] on (1 1 1)", "r2SCAN": 245.0, "PBEsol": 232.0, "RPBE": 200.0, "LDA": 236.0}], "agreement": {"margin": 5.0, "all methods": {"on_each_member's_sign": {"agree": 3, "disagree": 0}, "on_each_pair's_order": {"agree": 3, "disagree": 0}}, "PBEsol against r2SCAN": {"on_each_member's_sign": {"agree": 3, "disagree": 0}, "on_each_pair's_order": {"agree": 3, "disagree": 0}, "mean_difference": -9.0, "mean_absolute_difference_as_percent_of_the_mean_size": 1.4, "mean_absolute_difference_in_changes_between_members_as_percent_of_their_mean_size": 2.1}, "RPBE against r2SCAN": {"on_each_member's_sign": {"agree": 3, "disagree": 0}, "on_each_pair's_order": {"agree": 3, "disagree": 0}, "mean_difference": -129.0, "mean_absolute_difference_as_percent_of_the_mean_size": 18.0, "mean_absolute_difference_in_changes_between_members_as_percent_of_their_mean_size": 17.9}, "LDA against r2SCAN": {"on_each_member's_sign": {"agree": 3, "disagree": 0}, "on_each_pair's_order": {"agree": 3, "disagree": 0}, "mean_difference": 9.33, "mean_absolute_difference_as_percent_of_the_mean_size": 2.1, "mean_absolute_difference_in_changes_between_members_as_percent_of_their_mean_size": 4.6}}}]}